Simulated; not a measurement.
{"formula": "Ni5Al3", "space_group": "Pbam", "property": "orbital make-up of the electronic states", "method": {"name": "r²SCAN, with Löwdin's projections of the states", "program": "our DFT code", "known_error": "In our tests on 61 crystals, our DFT code and VASP agreed within 0.05 eV on a centre and 1 point on a share nine times in ten, but another choice of orbitals often changes a share by 10 to 60% of itself, and typically moves a centre by 0.1 eV, or by 0.3 for an early metal's d and 0.7 for a metal's p."}, "notes": ["Our DFT code projects the states on free atoms' orbitals, made orthogonal by Löwdin's method, and our own script averages over energy, so counts and shares are approximate.", "A shell's centre is the mean energy of the middle 80% of its filled states, over all its element's atoms, and its marks are the means around their 10% and 90% points. Its count includes its share of the bonds, so a formally empty shell has one too.", "Energies are from the Fermi level, and states are counted down to −12 eV, or −17 for Al 3p. A shell may have gaps between its marks, so its centre is a mean and needn't be a level. Weight in a distant band can pull a mark far out, and the centre too.", "Densities of states are of both spins, and are converged to about 5%, except beside narrow peaks and in dips. Those at the Fermi level are averaged over about 0.1 eV, so beside a steep edge they take in its tail.", "The rest of the states lies in shells that aren't named, such as most elements' outer s, or in no orbital, as between the atoms. Most metals' empty p shells aren't projected on, so their neighbours' counts and shares take in part of that weight."], "structure": {"cell": {"a": 4.945, "b": 9.795, "c": 3.746}, "sites": [["Ni", "2a", 0, 0, 0], ["Ni", "4g", 0.0686, 0.2531, 0], ["Ni", "4h", 0.1975, 0.6122, 0.5], ["Al", "2c", 0, 0.5, 0], ["Al", "4h", 0.1844, 0.8608, 0.5]], "relaxed_in": "r²SCAN", "starting_structure": "a guess, made by putting other elements into another crystal's structure, and relaxing or resizing it with learned potentials"}, "values": {"filled_shells": {"Ni 3d": {"electrons_per_atom": 8.9, "centre_eV": -2.27, "lower_mark_eV": -4.0, "upper_mark_eV": -1.0}, "Al 3p": {"electrons_per_atom": 2.4, "centre_eV": -4.52, "lower_mark_eV": -8.2, "upper_mark_eV": -1.5}}, "states_at_the_fermi_level_per_eV_per_atom": 0.51, "mean_states_per_eV_per_atom_in_ranges_from_the_fermi_level": {"−1.5 to 0 eV": 1.04, "−0.3 to 0 eV": 0.3, "0 to 0.3 eV": 0.59, "0 to 1.5 eV": 0.38}, "shares_at_the_fermi_level_percent": {"Ni 3d": 72, "Al 3p": 20, "the rest": 8}, "states_at_the_fermi_level_per_eV_per_atom_of_its_element": {"Ni 3d": 0.58, "Al 3p": 0.27}}, "ground_state": {"method": "r²SCAN", "program": "our DFT code", "energy_above_hull_meV_per_atom": 0, "magnetic_order": "none"}, "notes_on_the_results": {"notes": ["Within 1.5 eV of the Fermi level the density of states, per eV and atom and averaged over about 0.1 eV, is highest (2.28) at −1.30 eV. Within 1.5 eV of the Fermi level it is lowest (0.21) at the upper end of that range."]}, "run_times": {"this_property": ["Our DFT code, r²SCAN single point with density of states (16 atoms, 280 k-points, 1,638-point k-mesh for the density of states): 69 s on 16 vCPUs (Intel Xeon)."]}}